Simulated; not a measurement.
{"reaction": "Ru(cymene)(tmm) + H → Ru(cyclo[C(C(CH3)2)CHCHC(CH3)CHCH])(tmm) + H2", "what": "Abstraction in the gas: H takes H from C.", "abbreviations": {"tmm": "trimethylenemethane, C4H6", "cymene": "p-cymene, C10H14"}, "about": "One reaction of two uncharged molecules in the gas. The first is a precursor for atomic layer or chemical vapour deposition, a fragment of one or the product of its earlier exchanges, and the other a co-reactant, etchant, by-product or radical that it may meet. Such reactions run where doses overlap, and are only analogues of those on a surface. The reaction was listed by rule, so the same pair may react faster in another way, and its molecules may never have been made. Each is taken as a monomer, though some, such as BH3 and many of Al's, dimerise. Formulas show which atoms are joined, and no multiple bonds.", "method": {"program": "PySCF 2.15.1, in Gaussian basis sets with density fitting. Elements beyond Kr have scalar-relativistic core potentials, and lighter ones no relativity.", "search": "The learned potential OrbMol-v2 searched each molecule's shapes, conformers and spins. It sought the path from random guesses with the bonds half made, and by drawing the free molecules together, and followed each saddle down on both sides. Isomers of one complex are taken to interconvert freely.", "structures": "The lowest few forms of each molecule and the lowest path's saddles were relaxed in ωB97X-D3(BJ), in def2-TZVP with def2-SVP on C and H. So were that path's intermediates, and the reactants' complex and the deepest one where the potential binds them by over 34 kJ/mol, in one whole spin. That functional also gave the harmonic vibrations (by finite differences), the dipoles, the Mayer bond orders and the Hirshfeld charges, whose free atoms are spherical, spin-restricted Hartree–Fock ones.", "energies": "Single points on those structures in def2-TZVPD, with no counterpoise correction. ωB97M-V is the main method, and each molecule has the spin that is lowest in it. Open shells are unrestricted, and so is a singlet saddle, pair's complex or molecule with a partly filled d shell, where ωB97X-D3(BJ) finds that lower. Those states were tested for stability only in that functional, from which the others start. The d⁰ molecules of Cr, Ru and Os were tested too, unless a doubt says otherwise, but are taken as open shells only where all four functionals prefer that by 8 kJ/mol or more, since exact exchange favours it. Other singlet molecules are restricted and untested. r²SCAN has no exact exchange, and usually puts barriers too low. Spin–orbit coupling is left out, but for the levels of free O, OH and halogen atoms, which are from separate first-order PBE0 runs in our DFT code.", "thermal_terms": "Ideal gases at 1 bar, of rigid rotors with unscaled harmonic vibrations, each in one conformer. The entropy of modes under about 100 cm⁻¹ is damped by Grimme's formula. All the methods share these terms.", "rates": "Transition-state theory from the free reactants over each saddle, with Eckart's tunnelling. That is in series with their meeting, as hard spheres 5 Å across, and with the products' parting, by detailed balance with such a meeting (or for a single product, with its falling apart at kT/h). They're forward rates, in the limit of high pressure, with any complex in a steady state. An error of 10 kJ/mol changes one eightfold at 300 °C. The shared entropies' error can be tenfold too, and isn't in the spread."}, "known_errors": ["Against measurements on small molecules, ωB97M-V missed three of our five marks. Its reaction enthalpies are off by 7 kJ/mol on average (8%) in 27 cases with no transition metal, which passed, and by 20 (24%) in 14 with one, which missed. Its 16 rates of abstraction are off threefold on average, which passed. Its 12 other rates are off twentyfold, and their changes between like cases by 106%, which missed. The worst are its only two of transition metals: Ti(NMe2)4 with NH3 is ten million times too slow, for no known reason, and Fe(CO)4 with H2, which changes spin, 20,000 times too fast. Its 20 activation energies are off by 7 kJ/mol (42%), which missed. In that order CCSD(T), which lacks that Ti case, is off by 6%, 16%, elevenfold, eightfold and 21%. Four more cases have no calculated rate. Nearly all the rates are of silanes and germanes, and none is of Mo, W, Ru, Rh or Ir, nor of an exchange between centres, a silylation, an addition to an oxo or a transfer of O.", "In 47 random cases with a rate, most of them small, a separate search from other random starts gave one over ten times higher in 1 (2%), by 300,000 times, and over ten times lower in 2.", "DFT refines only the potential's lowest saddle for a stage, unless that fails. "], "molecules": {"Ru(cymene)(tmm)": {"spin": "singlet", "reacting_bonds": ["C–H 1.10 Å, order 0.92"], "charges_e": ["Ru +0.34", "C -0.03"], "dipole_D": 2.53, "symmetry_number": 1}, "H": {"spin": "doublet", "dipole_D": 0.0, "symmetry_number": 1}, "Ru(cyclo[C(C(CH3)2)CHCHC(CH3)CHCH])(tmm)": {"spin": "doublet", "charges_e": ["Ru +0.34"], "dipole_D": 2.05, "symmetry_number": 1}, "H2": {"spin": "singlet", "reacting_bonds": ["H–H 0.76 Å, order 1.00"], "dipole_D": 0.0, "symmetry_number": 2}}, "reaction_enthalpy_at_298_K_kJ_mol": {"ωB97M-V": -62.0, "PW6B95-D3(BJ)": -77.2, "PBE0-D3(BJ)": -68.3, "r²SCAN-D4": -90.6, "range": "28.6 kJ/mol, 38% of their mean size", "signs": "agree"}, "of_which_zero_point_kJ_mol": -10.6, "reaction_entropy_at_298_K_J_mol_K": 21.6, "ωB97M-V_reaction_free_energy_at_1_bar_kJ_mol": {"100 °C": -70.0, "200 °C": -72.2, "300 °C": -74.4, "400 °C": -76.7}, "paths": [{"whole_spin": "doublet", "tries": 224, "path": "The lowest found. A lower one may exist.", "stages": [{"saddle_between": "the reactants' complex and the products' complex, by descents on the potential, whose saddle is like this one", "imaginary_mode_cm-1": "1254i", "enthalpy_over_the_free_reactants_at_298_K_kJ_mol": {"ωB97M-V": 15.8, "PW6B95-D3(BJ)": 5.3, "PBE0-D3(BJ)": 0.1, "r²SCAN-D4": -17.8, "range": "33.6 kJ/mol, 345% of their mean size", "signs": "differ"}, "of_which_zero_point_kJ_mol": -7.4, "entropy_at_298_K_J_mol_K": -95.5, "parting": ["C–H 1.28 Å, order 0.54"], "forming": ["H–H 1.01 Å, order 0.42"], "charge_on_the_first_reactants_atoms_e": 0.03, "spin_on_them": 0.53, "structure_Å": "Ru 0.00 0.00 0.00; C 2.05 -0.59 0.34; H 2.43 -1.35 -0.36; H 2.73 0.23 0.56; C 1.12 -1.00 1.36; C 0.15 -1.96 0.90; H -0.67 -2.23 1.57; H 0.49 -2.76 0.23; C 0.54 0.10 2.09; H -0.27 -0.12 2.79; H 1.19 0.93 2.36; C -1.71 2.69 1.03; H -2.37 3.48 0.65; H -0.82 3.16 1.47; H -2.24 2.14 1.83; C -1.32 1.75 -0.09; C -0.16 2.03 -0.88; H 0.46 2.90 -0.66; C 0.25 1.09 -1.87; H 1.19 1.26 -2.39; C -0.51 -0.08 -2.16; C -0.06 -1.03 -3.24; H 1.21 -1.13 -3.06; C -0.56 -2.45 -3.11; H -0.41 -2.83 -2.09; H -1.63 -2.53 -3.36; H -0.01 -3.11 -3.81; C -0.18 -0.45 -4.64; H 0.28 0.54 -4.71; H 0.31 -1.11 -5.38; H -1.24 -0.35 -4.92; C -1.66 -0.32 -1.36; H -2.22 -1.25 -1.49; C -2.10 0.60 -0.37; H -2.98 0.37 0.24; H 2.21 -1.23 -2.99"}], "lowest_complexes_found": [{"what": "the reactants' complex", "enthalpy_over_the_free_reactants_at_298_K_kJ_mol": {"ωB97M-V": 2.8, "PW6B95-D3(BJ)": 0.4, "PBE0-D3(BJ)": 0.4, "r²SCAN-D4": -0.7, "range": "3.5 kJ/mol, of values near zero", "signs": "too near zero to tell"}, "entropy_at_298_K_J_mol_K": -66.6, "parting": ["C–H 1.10 Å, order 0.92"], "forming": ["H–H 5.85 Å, order 0.00"], "charge_on_the_first_reactants_atoms_e": -0.02, "spin_on_them": 0.04}]}], "rates": {"°C": [100, 200, 300, 400], "log10_rate_constant_cm3_per_molecule_and_s": {"ωB97M-V": [-13.2, -12.7, -12.3, -12.0], "PW6B95-D3(BJ)": [-11.8, -11.6, -11.4, -11.2], "PBE0-D3(BJ)": [-11.2, -11.1, -11.0, -10.9], "r²SCAN-D4": [-9.1, -9.3, -9.5, -9.6], "range": [4.1, 3.4, 2.8, 2.4]}, "ωB97M-V_log10_chance_per_collision": [-4.5, -4.1, -3.7, -3.5], "ωB97M-V_limited_at_300_°C_by": "a saddle", "ωB97M-V_tunnelling_factor_at_the_highest_saddle": [2.6, 1.8, 1.5, 1.4]}, "run_times": ["search over shapes, conformers and spins, with the learned potential OrbMol-v2, 2 runs (34 to 35 atoms): 270 to 324 s each on 16 vCPUs (AMD EPYC).", "ωB97X-D3(BJ) relaxations and vibrations, and single points in four functionals, in PySCF, 2 runs (34 to 35 atoms): 7,254 to 9,083 s each on 16 vCPUs (AMD EPYC).", "ωB97X-D3(BJ) relaxations and vibrations, and single points in four functionals, in PySCF, 2 runs (1 to 2 atoms): 3 to 8 s each on 4 vCPUs (AMD EPYC).", "search over shapes, conformers and spins, with the learned potential OrbMol-v2 (2 atoms): 12 s on 4 vCPUs (Intel Xeon).", "search for a reaction's path, with the learned potential OrbMol-v2, 2 runs (36 atoms): 887 to 1,753 s each on 16 vCPUs (AMD EPYC, Intel Xeon).", "ωB97X-D3(BJ) saddle search and vibrations, and single points in four functionals, in PySCF (36 atoms): 9,037 s on 16 vCPUs (AMD EPYC).", "ωB97X-D3(BJ) relaxation of a complex, its vibrations, and single points in four functionals, in PySCF (36 atoms): 10,525 s on 16 vCPUs (AMD EPYC)."]}